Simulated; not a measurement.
{"formula": "Ni3PtSi4", "space_group": "Pm", "property": "plasma frequency and Fermi velocity", "method": {"name": "r²SCAN", "program": "The DFT code and BoltzTraP2 26.3.1", "known_error": "In our tests on 28 metals, its plasma frequencies missed the measured ones by 13% in the median and were mostly too high, most of all in the magnets Fe and FeSn, at 1.7 and 2.6 times the measured."}, "notes": ["BoltzTraP2 interpolated the bands from 548 irreducible k-points. The sums over the Fermi surface are at 300 K, without spin–orbit coupling. The plasma frequency is Drude's, unscreened. All electrons are taken to have one mean free path λ, which isn't calculated. Correlations that make electrons heavier are left out."], "structure": {"cell": {"a": 5.222, "b": 3.413, "c": 5.712, "beta": 90.22}, "sites": [["Ni", "1a", 0, 0, 0], ["Ni", "1a", 0.4937, 0, 0.8878], ["Ni", "1b", 0.5074, 0.5, 0.5102], ["Pt", "1b", 0.007, 0.5, 0.3851], ["Si", "1a", 0.3389, 0, 0.2704], ["Si", "1a", 0.8146, 0, 0.6292], ["Si", "1b", 0.1911, 0.5, 0.7905], ["Si", "1b", 0.6756, 0.5, 0.1011]], "relaxed_in": "r²SCAN", "starting_structure": "a guess, made by putting other elements into another crystal's structure, and relaxing or resizing it with learned potentials"}, "values": {"plasma_frequency_eV": 4.78, "rms_fermi_velocity_1e5_m_per_s": 6.5, "resistivity_times_mean_free_path_1e-16_ohm_m2": 14.7, "lowest_plasma_frequency_eV": 3.99, "highest_plasma_frequency_eV": 5.27, "resistivity_times_mean_free_path_along_best_axis_1e-16_ohm_m2": 11.5, "resistivity_times_mean_free_path_along_worst_axis_1e-16_ohm_m2": 20.8}, "ground_state": {"method": "r²SCAN", "program": "dft", "energy_above_hull_meV_per_atom": 8, "magnetic_order": "none"}, "notes_on_the_results": {"notes": ["The plasma frequency is 5.27 eV along a, 4.99 along b and 3.99 along c, with a root mean square of 4.78.", "The resistivity times λ is 11.5 × 10⁻¹⁶ Ω m² along a, 14.5 along b and 20.8 along c, with a harmonic mean of 14.7."]}, "run_times": {"this_property": ["r²SCAN single point with band energies, 3 runs (8 atoms, 432 k-points): from 9 s (bands at 200 k-points) to 14 s (bands at 548 k-points) on 16 vCPUs (AMD EPYC), summing to 36 s.", "BoltzTraP2, band interpolation and Boltzmann transport, 2 runs (8 atoms, 4 bands): 9 s (200 irreducible k-points) and 11 s (548 irreducible k-points) on 4 vCPUs (AMD EPYC).", "Together these used 11 vCPU-minutes."]}}